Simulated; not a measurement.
{"material": "P6₃/mmc Pr(0001) on F-43m BP(111)B", "family": "metals on semiconductors and insulators", "design": {"substrate": "BP", "film": "Pr", "fit": 1}, "method": "One abrupt interface between two stoichiometric slabs in vacuum, at 0 K, with the film strained to the substrate. Indices are on the axes of each space group's standard setting. Each crystal was relaxed beforehand in r²SCAN+rVV10 in VASP. The learned potential PET-MAD ranked its faces and endings, and with D3 chose the arrangement, and but for magnetic metals and some other magnets set the film's thinning and inner displacements and each slab's far face, which DFT holds as they are. r²SCAN+rVV10 in our DFT code (PAW, 480 eV, dipole correction) relaxed up to 6 Å on each side of the interface, and the same atoms of each slab alone, for up to three pairs of endings. The values are those of the pair with the highest work of separation less the cost of its two cuts, which is the potential's less what the bare slabs gain in DFT. Band edges are those of the unstrained bulk crystals in HSE06, plus any spin–orbit shift from r²SCAN in VASP, lined up by the atoms' potentials in each slab's middle, and followed to the interface along any field there.", "check_against_measurements": {"summary": "The barriers were compared with published measurements on 249 pairs, whatever face was measured and with a pair's two barriers related by its measured gap, and were 0.45 eV off for electrons and 0.53 for holes (root mean square), with the largest misses on wide gaps. Their differences between two substrates under one metal beat predicting none, though for electrons only narrowly without the gaps of over 5 eV, but those between two metals on one substrate didn't: they were 0.44 eV off against 0.38, though 70% of those measured at 0.2 eV or more had the right sign. The works were compared with those of 62 pairs, mostly from liquid drops on ceramics or glass and then raised by 28% (the median by which the solid metals' calculated surface energies exceed their liquids' measured surface tensions), and were 0.76 J/m² too high on average, most of all on nitrides, SiC and diamond, and their differences were worse than predicting none (1.04 against 0.54 J/m²). The dipole is unchecked. Where two metals' barriers were calculated to differ by 0.65 eV or more, the measured difference was typically a third of that, so a ranking of metals is the calculation's, and may not hold in real contacts. The 25 electron barriers that were calculated at 0.6 eV or less, with 1.5 eV or more for holes, were 0.5 eV too low on average. About a fifth of the library was added after this comparison: most of its magnets, ordered alloys and semimetals, every crystal of over 24 atoms, and those with Pr, Nd or a noble gas. Eleven electron barriers with those metals, seven of them Cr's, were then 0.77 eV off, or 0.43 without Cr on BN, which was 2.2 eV too low. Three more were stopped unfinished.", "properties": {"electron barrier": {"bar": "missed, with an error in a change of substrate of 0.63 eV, against a bar of 0.40 and 1.31 for predicting no change", "least_change_taken_as_resolved": "0.65 eV"}, "hole barrier": {"bar": "missed, with an error in a change of substrate of 0.80 eV, against a bar of 0.40 and 1.71 for predicting no change", "least_change_taken_as_resolved": "0.8 eV"}}, "failed": {"a barrier's change between two metals on one substrate": "an error of 0.44 eV, against a bar of 0.40 and 0.38 for predicting no change", "work of separation": "an error in a change of 1.04 J/m², against a bar of 0.45 and 0.54 for predicting no change"}}, "known_limit": "Against measurements of liquid metals on crystals with a gap, this method's works of separation did worse than predicting no change. They are those of ideal, clean faces, and can be many times the measured ones, above all on diamond, SiC and nitrides. Our DFT code often warns that a k-mesh, which is shifted off Γ, lacks the crystal's symmetry. For 107 bulk crystals with that warning, the HSE06 gaps were within 0.1 eV of VASP's. Its effect on the slabs is untested.", "warnings": ["The 4f electrons of Pr are held in the core, as for a trivalent atom, by pslibrary's PAW files with an added f projector that was set by agreement with VASP.", "Nothing tests how far the two crystals would react in time, or whether this interface could be grown. Other faces, endings or oxygen contents can give very different values."], "caution": "Some of these results are doubtful; see the notes after them.", "substrate": {"formula": "BP", "space_group": "F-43m", "lattice_lengths_A": [4.527, 4.527, 4.527], "face": "(111)B", "cells_in_the_ending": 4, "outer_planes_before_relaxing": "P₃, B₄ at 0.7 Å, P₄ at 2.6 Å", "on_the_relaxed_bare_face": "each element's outermost atom lies at a depth of 0.0 Å for P and 0.8 Å for B", "hse06_gap_eV": 1.95, "r2scan_rvv10_gap_without_spin_orbit_coupling_eV": 1.38, "spin_orbit_coupling_included": false, "bare_ionisation_energy_eV": 6.44, "bare_electron_affinity_eV": 4.49}, "film": {"formula": "Pr", "space_group": "P6_3/mmc", "lattice_lengths_A": [3.727, 3.727, 11.948], "face": "(0001)", "cells_in_the_ending": 1, "outer_planes_before_relaxing": "Pr, Pr at 3.0 Å", "note": "The lattice lengths are the unstrained crystal's, and the bare levels the strained film's.", "bare_work_function_eV": 3.37}, "fit": "3 cells of Pr(0001) on 4 of BP(111)B, with [01-10] along [10-1], in 35.5 Å² and 84 atoms; the film is strained by −0.8% and −0.8% in the plane and +1.1% along its normal", "values": {"electron_barrier_eV": 0.46, "hole_barrier_eV": 1.49, "work_of_separation_J_per_m2": 3.24, "shortest_distance_across_A": 2.95, "interface_dipole_eV": -1.59}, "standard_errors": {}, "definitions": {"electron_barrier_eV": "The substrate's conduction edge less the Fermi level.", "hole_barrier_eV": "The Fermi level less the substrate's valence edge.", "work_of_separation_J_per_m2": "The energy to part the interface into two relaxed slabs, with the film still strained.", "shortest_distance_across_A": "The shortest distance between an atom of the substrate and one of the film.", "interface_dipole_eV": "How far joining raises the film's levels against the substrate's, from where a common vacuum level puts them."}, "search": ["the learned potential PET-MAD, with D3's dispersion, relaxed 32 placings of 2 pairs of endings, and has a work of separation of 3.53 J/m² for this one", "BP(111)B is made neutral by a partly filled outer plane, and ends, before relaxing and in 4 cells of its face, in P₃, B₄ at 0.7 Å, P₄ at 2.6 Å", "Pr ends, before relaxing and in one cell of its face, in Pr, Pr at 3.0 Å", "the potential has no spin, and was given La in place of Pr"], "other_endings": ["in the same DFT with BP ending in B, P₄ at 2.0 Å, B₄ at 2.6 Å, which ranks 0.57 J/m² behind: electron barrier 1.36 eV, hole barrier 0.59 eV, dipole −1.76 eV and work of separation 2.69 J/m², with a bare ionisation energy of 5.72 eV for BP and Pr–B nearest across (its joined cell's furthest atom, of Pr, moved 2.45 Å; less sure, for a field in a slab, states deep in a bare slab's gap, a rearranged joined cell, a rearranged bare slab and a slab that may have changed form)"], "bonding": "shortest distance across 2.95 Å (Pr–P, the film's atom first); contacts within 1.17 times their covalent radii and 0.7 Å of both atoms' shortest: Pr–P 33.8 per nm² at 2.95–3.29 Å, Pr–B 11.3 per nm² at 3.08–3.28 Å", "structure": {"cell_A": [[6.402, 0.0, 0.0], [-3.201, 5.544, 0.0], [0.0, 0.0, 48.0]], "symbols": "P B B B B P P P P B B B B P P P P B B B B P P P P B B B B P P P P B B B B P P P P B B B B P P P P B B B B P P P P B B B B P P P P B B B B P P P Pr Pr Pr Pr Pr Pr Pr Pr Pr Pr Pr Pr", "substrate_atoms": 72, "positions_from_the_learned_potential_A": [[1.6, 4.63, 6.98], [0.17, 3.81, 8.35], [1.61, 0.94, 8.63], [3.04, 3.8, 8.35], [4.81, 0.74, 8.35], [3.22, 1.86, 8.83], [1.61, 4.62, 9.35], [-0.01, 1.87, 8.84], [-1.6, 4.62, 8.83], [1.59, 4.62, 11.21], [3.21, 1.87, 10.94], [-1.59, 4.61, 10.92], [-0.01, 1.84, 10.94], [-1.6, 2.77, 11.6], [-3.17, 5.54, 11.64], [1.6, 2.76, 11.65], [3.18, 0.03, 11.64], [0.0, 0.0, 13.6], [4.8, 2.77, 13.6], [3.2, 0.0, 13.6], [1.6, 2.77, 13.6], [0.0, 3.7, 14.25], [1.6, 0.92, 14.25], [3.2, 3.7, 14.25], [4.8, 0.92, 14.25], [1.6, 0.92, 16.21], [-0.0, 3.7, 16.21], [4.8, 0.92, 16.21], [3.2, 3.7, 16.21], [1.6, 4.62, 16.86], [3.2, 1.85, 16.86], [-1.6, 4.62, 16.86], [0.0, 1.85, 16.86], [3.2, 1.85, 18.82], [1.6, 4.62, 18.82], [-0.0, 1.85, 18.82], [-1.6, 4.62, 18.82], [0.0, 0.0, 19.48], [4.8, 2.77, 19.48], [3.2, 0.0, 19.48], [1.6, 2.77, 19.48], [-1.6, 2.77, 21.44], [-0.0, 0.0, 21.44], [1.6, 2.77, 21.44], [3.2, 0.0, 21.44], [1.6, 0.92, 22.09], [-0.0, 3.7, 22.09], [4.8, 0.92, 22.09], [3.2, 3.7, 22.09], [0.0, 3.7, 24.05], [1.6, 0.92, 24.05], [3.2, 3.7, 24.05], [4.8, 0.92, 24.05], [3.2, 1.85, 24.71], [1.6, 4.62, 24.71], [-0.0, 1.85, 24.71], [-1.6, 4.62, 24.71], [1.6, 4.62, 26.71], [3.2, 1.84, 26.56], [-1.61, 4.62, 26.71], [-0.0, 1.84, 26.72], [4.76, 2.75, 27.31], [3.2, 5.54, 27.36], [1.63, 2.75, 27.31], [3.19, 0.04, 27.31], [6.39, 0.0, 29.32], [4.13, 2.38, 29.14], [3.19, 0.76, 29.14], [2.25, 2.39, 29.13], [1.53, 0.89, 30.2], [3.2, 3.76, 30.2], [4.85, 0.88, 30.2], [3.09, 3.81, 41.02], [0.96, 0.12, 38.23], [3.0, 3.84, 35.79], [-0.0, 3.7, 30.76], [3.09, 0.12, 41.02], [4.16, 1.96, 38.23], [-0.16, 5.54, 34.98], [3.2, 5.5, 32.65], [-0.11, 1.96, 41.02], [0.96, 3.81, 38.23], [-0.1, 2.19, 34.85], [3.22, 1.92, 32.59]], "relaxed_positions_A": [[1.6, 4.63, 6.98], [0.17, 3.81, 8.35], [1.61, 0.94, 8.63], [3.04, 3.8, 8.35], [4.81, 0.74, 8.35], [3.22, 1.86, 8.83], [1.61, 4.62, 9.35], [-0.01, 1.87, 8.84], [-1.6, 4.62, 8.83], [1.59, 4.62, 11.21], [3.21, 1.87, 10.94], [-1.59, 4.61, 10.92], [-0.01, 1.84, 10.94], [-1.6, 2.77, 11.6], [-3.17, 5.54, 11.64], [1.6, 2.76, 11.65], [3.18, 0.03, 11.64], [0.0, 0.0, 13.6], [4.8, 2.77, 13.6], [3.2, 0.0, 13.6], [1.6, 2.77, 13.6], [0.0, 3.7, 14.25], [1.6, 0.92, 14.25], [3.2, 3.7, 14.25], [4.8, 0.92, 14.25], [1.6, 0.92, 16.21], [0.0, 3.7, 16.21], [4.8, 0.92, 16.21], [3.2, 3.7, 16.21], [1.6, 4.62, 16.86], [3.2, 1.85, 16.86], [-1.6, 4.62, 16.86], [0.0, 1.85, 16.86], [3.2, 1.85, 18.82], [1.6, 4.62, 18.82], [0.0, 1.85, 18.82], [-1.6, 4.62, 18.82], [0.0, 0.0, 19.48], [4.8, 2.77, 19.48], [3.2, 0.0, 19.48], [1.6, 2.77, 19.48], [-1.6, 2.77, 21.44], [0.0, 0.0, 21.44], [1.6, 2.77, 21.44], [3.2, 0.0, 21.44], [1.6, 0.92, 22.09], [0.0, 3.7, 22.09], [4.8, 0.92, 22.09], [3.2, 3.7, 22.09], [0.0, 3.7, 24.05], [1.6, 0.92, 24.05], [3.2, 3.7, 24.05], [4.8, 0.92, 24.05], [3.2, 1.85, 24.71], [1.6, 4.62, 24.71], [0.0, 1.85, 24.71], [-1.6, 4.62, 24.71], [1.61, 4.62, 26.72], [3.2, 1.85, 26.56], [-1.61, 4.62, 26.72], [-0.0, 1.84, 26.72], [4.75, 2.74, 27.32], [3.2, 5.55, 27.39], [1.65, 2.74, 27.32], [3.2, 0.05, 27.33], [6.4, 0.02, 29.36], [4.16, 2.4, 29.16], [3.2, 0.75, 29.17], [2.24, 2.4, 29.16], [1.54, 0.9, 30.26], [3.2, 3.78, 30.22], [4.86, 0.9, 30.25], [3.35, 3.72, 41.29], [1.22, 0.02, 38.49], [3.21, 3.74, 35.82], [0.01, 3.73, 30.88], [3.35, 0.02, 41.29], [4.42, 1.87, 38.49], [0.03, 5.46, 35.08], [3.19, 5.46, 32.64], [0.14, 1.87, 41.29], [1.22, 3.72, 38.49], [0.03, 2.08, 35.05], [3.19, 1.98, 32.63]], "largest_force_eV_per_A": 0.065}, "notes_on_the_results": {"warnings": ["The slab of BP carries a field, by which its levels are put 0.17 eV lower at the interface than in its middle. The values are less sure for that.", "Alone, the slab of BP has states deep in its gap, as a face that isn't fully reconstructed does. Its bare levels, the dipole and the work may therefore be far from a real surface's, and so may the line-up where the crystals hardly bond.", "The joined cell has rearranged, moving an atom of Pr in Pr by 3.1 Å, and another search could end elsewhere.", "Alone, the slab of Pr has rearranged, moving an atom of Pr by 2.1 Å, much as in the joined cell. Its bare levels are that slab's, and the work is measured against it.", "In the joined cell, through much of the slab of Pr, some distances between neighbours have changed by about 0.4 Å beyond any strain, so it may no longer have the structure that is named."]}, "run_times": ["structure search with the learned potential PET-MAD and D3 (84 atoms): 300 s on 16 vCPUs (AMD EPYC).", "r²SCAN+rVV10 potentials and edges of a bulk crystal in our DFT code (2 atoms): 6 s on 16 vCPUs (Intel Xeon).", "HSE06 band edges of a bulk crystal in our DFT code (2 atoms): 7 s on 16 vCPUs (Intel Xeon).", "r²SCAN+rVV10 relaxation of a slab in our DFT code, 6 runs (72 to 84 atoms): 100 to 1,213 s each on 16 vCPUs (AMD EPYC, Intel Xeon).", "r²SCAN+rVV10 single point of a slab in our DFT code, 4 runs (72 to 84 atoms): 64 to 103 s each on 16 vCPUs (AMD EPYC, Intel Xeon).", "r²SCAN+rVV10 relaxation of a slab in our DFT code (12 atoms): 167 s on 16 vCPUs (AMD EPYC).", "r²SCAN+rVV10 single point of a slab in our DFT code (12 atoms): 35 s on 16 vCPUs (AMD EPYC)."]}